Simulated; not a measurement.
{"series": "Wet etching by OH⁻, with 3 further water molecules: Si–CH₂SiH₃, with OH or F on the centre", "what_changes": "the number of F groups on the centre", "about": "These values are gathered from the members' own records, and the series may have further members that aren't given here. A pair of members is compared in the methods that have both. The methods disagree on it if two put it in opposite orders, each by more than any stated margin, and it's otherwise too close to tell if one is within that margin. Signs are counted likewise. A percentage is null where the mean size is within the margin. Agreement between methods doesn't show that they're right.", "quantities": [{"quantity": "the free-energy barrier at 25 °C, in kJ/mol, as the largest rise from the separate reactants, their complex or an intermediate", "methods_and_checks": ["Each cluster is a free molecule, whose name gives the bond that breaks after a dash, or as atoms 1 and 2 of its SMILES, and one step's rate isn't a film's etch rate. The functionals' values are def2-TZVPD single points by PySCF 2.15.1, in SMD water unless another continuum is named, on B3LYP-D4's structures, which a learned potential proposed, and with B3LYP-D4's vibrations. Any CCSD(T) is Psi4 1.11's DLPNO, with MP2's correction to the basis limit and ωB97M-V's solvation. The separate reactants are the cluster alone, and the etchant with its waters, each at 1 mol/L but for water, which is pure. Every method's barrier is along the path whose top is the lowest found by ωB97M-V, though it may start from a minimum beside that path, and every method's highest free energy is on that same path, which needn't be the lowest by the other methods. These calculations missed their check against measurements. ωB97M-V's barriers are 13 kJ/mol (17%) off on average for molecules in water, and order 49 of 53 clearly different pairs rightly, but its differences are about as far off as the measured ones are large. Against films' etch rates it's 27 kJ/mol (30%) off for Si, Ge and their compounds, and 44 (54%) too low for metals' oxides. It orders only 24 of 35 clear pairs of films rightly, and wrongly makes nitride faster than silica in dilute HF, and Ge slower than Si in H₂O₂.", "Water's own path also runs in such a bath, so a barrier above water's doesn't mean that this etchant slows the step."], "members": [{"member": "Si(OH)₃–CH₂SiH₃", "note": "Associative.", "ωB97M-V": 96.5, "PBE0-D3(BJ)": 103.2, "r²SCAN-D4": 100.1, "LC-ωPBE-D3(BJ)": 110.6, "CCSD(T)": 97.1, "ωB97M-V in C-PCM": 88.7}, {"member": "Si(OH)₂F–CH₂SiH₃", "note": "Associative.", "ωB97M-V": 115.1, "PBE0-D3(BJ)": 116.3, "r²SCAN-D4": 114.1, "LC-ωPBE-D3(BJ)": 127.7, "CCSD(T)": 116.3, "ωB97M-V in C-PCM": 109.0}, {"member": "Si(OH)F₂–CH₂SiH₃", "note": "Associative.", "ωB97M-V": 127.6, "PBE0-D3(BJ)": 120.6, "r²SCAN-D4": 117.4, "LC-ωPBE-D3(BJ)": 137.0, "CCSD(T)": 128.3, "ωB97M-V in C-PCM": 123.1}, {"member": "SiF₃–CH₂SiH₃", "note": "Associative.", "ωB97M-V": 137.6, "PBE0-D3(BJ)": 133.3, "r²SCAN-D4": 121.4, "LC-ωPBE-D3(BJ)": 139.6, "CCSD(T)": 145.6, "ωB97M-V in C-PCM": 132.9}], "agreement": {"margin": 4.0, "all methods": {"on_each_member's_sign": {"agree": 4, "disagree": 0}, "on_each_pair's_order": {"agree": 4, "disagree": 0, "too_close_to_tell": 2}}, "PBE0-D3(BJ) against ωB97M-V": {"on_each_member's_sign": {"agree": 4, "disagree": 0}, "on_each_pair's_order": {"agree": 6, "disagree": 0}, "mean_difference": -0.85, "mean_absolute_difference_as_percent_of_the_mean_size": 4.0, "mean_absolute_difference_in_changes_between_members_as_percent_of_their_mean_size": 34.3}, "r²SCAN-D4 against ωB97M-V": {"on_each_member's_sign": {"agree": 4, "disagree": 0}, "on_each_pair's_order": {"agree": 4, "disagree": 0, "too_close_to_tell": 2}, "mean_difference": -5.95, "mean_absolute_difference_as_percent_of_the_mean_size": 6.5, "mean_absolute_difference_in_changes_between_members_as_percent_of_their_mean_size": 50.5}, "LC-ωPBE-D3(BJ) against ωB97M-V": {"on_each_member's_sign": {"agree": 4, "disagree": 0}, "on_each_pair's_order": {"agree": 5, "disagree": 0, "too_close_to_tell": 1}, "mean_difference": 9.53, "mean_absolute_difference_as_percent_of_the_mean_size": 8.0, "mean_absolute_difference_in_changes_between_members_as_percent_of_their_mean_size": 29.1}, "CCSD(T) against ωB97M-V": {"on_each_member's_sign": {"agree": 4, "disagree": 0}, "on_each_pair's_order": {"agree": 6, "disagree": 0}, "mean_difference": 2.63, "mean_absolute_difference_as_percent_of_the_mean_size": 2.2, "mean_absolute_difference_in_changes_between_members_as_percent_of_their_mean_size": 16.7}, "ωB97M-V in C-PCM against ωB97M-V": {"on_each_member's_sign": {"agree": 4, "disagree": 0}, "on_each_pair's_order": {"agree": 6, "disagree": 0}, "mean_difference": -5.77, "mean_absolute_difference_as_percent_of_the_mean_size": 4.8, "mean_absolute_difference_in_changes_between_members_as_percent_of_their_mean_size": 8.3}}}, {"quantity": "the path's highest free energy above the separate reactants at 25 °C, in kJ/mol", "methods_and_checks": ["Each cluster is a free molecule, whose name gives the bond that breaks after a dash, or as atoms 1 and 2 of its SMILES, and one step's rate isn't a film's etch rate. The functionals' values are def2-TZVPD single points by PySCF 2.15.1, in SMD water unless another continuum is named, on B3LYP-D4's structures, which a learned potential proposed, and with B3LYP-D4's vibrations. Any CCSD(T) is Psi4 1.11's DLPNO, with MP2's correction to the basis limit and ωB97M-V's solvation. The separate reactants are the cluster alone, and the etchant with its waters, each at 1 mol/L but for water, which is pure. Every method's barrier is along the path whose top is the lowest found by ωB97M-V, though it may start from a minimum beside that path, and every method's highest free energy is on that same path, which needn't be the lowest by the other methods. These calculations missed their check against measurements. ωB97M-V's barriers are 13 kJ/mol (17%) off on average for molecules in water, and order 49 of 53 clearly different pairs rightly, but its differences are about as far off as the measured ones are large. Against films' etch rates it's 27 kJ/mol (30%) off for Si, Ge and their compounds, and 44 (54%) too low for metals' oxides. It orders only 24 of 35 clear pairs of films rightly, and wrongly makes nitride faster than silica in dilute HF, and Ge slower than Si in H₂O₂.", "Water's own path also runs in such a bath, so a barrier above water's doesn't mean that this etchant slows the step."], "members": [{"member": "Si(OH)₃–CH₂SiH₃", "ωB97M-V": 89.8, "PBE0-D3(BJ)": 93.4, "r²SCAN-D4": 86.8, "LC-ωPBE-D3(BJ)": 108.9, "CCSD(T)": 90.8, "ωB97M-V in C-PCM": 80.0}, {"member": "Si(OH)₂F–CH₂SiH₃", "ωB97M-V": 94.3, "PBE0-D3(BJ)": 95.0, "r²SCAN-D4": 89.1, "LC-ωPBE-D3(BJ)": 111.5, "CCSD(T)": 95.5, "ωB97M-V in C-PCM": 86.0}, {"member": "Si(OH)F₂–CH₂SiH₃", "ωB97M-V": 89.4, "PBE0-D3(BJ)": 91.2, "r²SCAN-D4": 82.9, "LC-ωPBE-D3(BJ)": 105.7, "CCSD(T)": 92.1, "ωB97M-V in C-PCM": 79.5}, {"member": "SiF₃–CH₂SiH₃", "ωB97M-V": 80.3, "PBE0-D3(BJ)": 85.0, "r²SCAN-D4": 70.3, "LC-ωPBE-D3(BJ)": 86.4, "CCSD(T)": 93.0, "ωB97M-V in C-PCM": 72.3}], "agreement": {"margin": 4.0, "all methods": {"on_each_member's_sign": {"agree": 4, "disagree": 0}, "on_each_pair's_order": {"agree": 0, "disagree": 0, "too_close_to_tell": 6}}, "PBE0-D3(BJ) against ωB97M-V": {"on_each_member's_sign": {"agree": 4, "disagree": 0}, "on_each_pair's_order": {"agree": 3, "disagree": 0, "too_close_to_tell": 3}, "mean_difference": 2.7, "mean_absolute_difference_as_percent_of_the_mean_size": 3.1, "mean_absolute_difference_in_changes_between_members_as_percent_of_their_mean_size": 32.5}, "r²SCAN-D4 against ωB97M-V": {"on_each_member's_sign": {"agree": 4, "disagree": 0}, "on_each_pair's_order": {"agree": 4, "disagree": 0, "too_close_to_tell": 2}, "mean_difference": -6.18, "mean_absolute_difference_as_percent_of_the_mean_size": 7.0, "mean_absolute_difference_in_changes_between_members_as_percent_of_their_mean_size": 52.6}, "LC-ωPBE-D3(BJ) against ωB97M-V": {"on_each_member's_sign": {"agree": 4, "disagree": 0}, "on_each_pair's_order": {"agree": 4, "disagree": 0, "too_close_to_tell": 2}, "mean_difference": 14.7, "mean_absolute_difference_as_percent_of_the_mean_size": 16.6, "mean_absolute_difference_in_changes_between_members_as_percent_of_their_mean_size": 94.1}, "CCSD(T) against ωB97M-V": {"on_each_member's_sign": {"agree": 4, "disagree": 0}, "on_each_pair's_order": {"agree": 1, "disagree": 0, "too_close_to_tell": 5}, "mean_difference": 4.4, "mean_absolute_difference_as_percent_of_the_mean_size": 5.0, "mean_absolute_difference_in_changes_between_members_as_percent_of_their_mean_size": 86.3}, "ωB97M-V in C-PCM against ωB97M-V": {"on_each_member's_sign": {"agree": 4, "disagree": 0}, "on_each_pair's_order": {"agree": 5, "disagree": 0, "too_close_to_tell": 1}, "mean_difference": -9.0, "mean_absolute_difference_as_percent_of_the_mean_size": 10.2, "mean_absolute_difference_in_changes_between_members_as_percent_of_their_mean_size": 17.0}}}]}